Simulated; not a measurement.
{"series": "Wet etching by F⁻, with 3 further water molecules: Ge(SiH₃)–H, with H or OH on the centre", "what_changes": "the number of OH groups on the centre", "about": "These values are gathered from the members' own records, and the series may have further members that aren't given here. A pair of members is compared in the methods that have both. The methods disagree on it if two put it in opposite orders, each by more than any stated margin, and it's otherwise too close to tell if one is within that margin. Signs are counted likewise. A percentage is null where the mean size is within the margin. Agreement between methods doesn't show that they're right.", "quantities": [{"quantity": "the free-energy barrier at 25 °C, in kJ/mol, as the largest rise from the separate reactants, their complex or an intermediate", "methods_and_checks": ["Each cluster is a free molecule, whose name gives the bond that breaks after a dash, or as atoms 1 and 2 of its SMILES, and one step's rate isn't a film's etch rate. The functionals' values are def2-TZVPD single points by PySCF 2.15.1, in SMD water unless another continuum is named, on B3LYP-D4's structures, which a learned potential proposed, and with B3LYP-D4's vibrations. Any CCSD(T) is Psi4 1.11's DLPNO, with MP2's correction to the basis limit and ωB97M-V's solvation. The separate reactants are the cluster alone, and the etchant with its waters, each at 1 mol/L but for water, which is pure. Every method's barrier is along the path whose top is the lowest found by ωB97M-V, though it may start from a minimum beside that path, and every method's highest free energy is on that same path, which needn't be the lowest by the other methods. These calculations missed their check against measurements. ωB97M-V's barriers are 13 kJ/mol (17%) off on average for molecules in water, and order 49 of 53 clearly different pairs rightly, but its differences are about as far off as the measured ones are large. Against films' etch rates it's 27 kJ/mol (30%) off for Si, Ge and their compounds, and 44 (54%) too low for metals' oxides. It orders only 24 of 35 clear pairs of films rightly, and wrongly makes nitride faster than silica in dilute HF, and Ge slower than Si in H₂O₂."], "members": [{"member": "GeH₂(SiH₃)–H", "note": "Direct.", "ωB97M-V": 169.9, "PBE0-D3(BJ)": 161.8, "r²SCAN-D4": 151.9, "LC-ωPBE-D3(BJ)": 174.5, "CCSD(T)": 186.1, "ωB97M-V in C-PCM": 166.2}, {"member": "GeH(SiH₃)(OH)–H", "note": "Associative. Its record lists a doubt.", "ωB97M-V": 148.7, "PBE0-D3(BJ)": 145.5, "LC-ωPBE-D3(BJ)": 158.9, "CCSD(T)": 165.1, "ωB97M-V in C-PCM": 143.2}, {"member": "Ge(SiH₃)(OH)₂–H", "note": "Associative.", "ωB97M-V": 132.9, "PBE0-D3(BJ)": 125.1, "r²SCAN-D4": 112.5, "LC-ωPBE-D3(BJ)": 143.9, "CCSD(T)": 144.2, "ωB97M-V in C-PCM": 123.7}]}, {"quantity": "the path's highest free energy above the separate reactants at 25 °C, in kJ/mol", "methods_and_checks": ["Each cluster is a free molecule, whose name gives the bond that breaks after a dash, or as atoms 1 and 2 of its SMILES, and one step's rate isn't a film's etch rate. The functionals' values are def2-TZVPD single points by PySCF 2.15.1, in SMD water unless another continuum is named, on B3LYP-D4's structures, which a learned potential proposed, and with B3LYP-D4's vibrations. Any CCSD(T) is Psi4 1.11's DLPNO, with MP2's correction to the basis limit and ωB97M-V's solvation. The separate reactants are the cluster alone, and the etchant with its waters, each at 1 mol/L but for water, which is pure. Every method's barrier is along the path whose top is the lowest found by ωB97M-V, though it may start from a minimum beside that path, and every method's highest free energy is on that same path, which needn't be the lowest by the other methods. These calculations missed their check against measurements. ωB97M-V's barriers are 13 kJ/mol (17%) off on average for molecules in water, and order 49 of 53 clearly different pairs rightly, but its differences are about as far off as the measured ones are large. Against films' etch rates it's 27 kJ/mol (30%) off for Si, Ge and their compounds, and 44 (54%) too low for metals' oxides. It orders only 24 of 35 clear pairs of films rightly, and wrongly makes nitride faster than silica in dilute HF, and Ge slower than Si in H₂O₂."], "members": [{"member": "GeH₂(SiH₃)–H", "ωB97M-V": 169.9, "PBE0-D3(BJ)": 161.8, "r²SCAN-D4": 151.9, "LC-ωPBE-D3(BJ)": 174.5, "CCSD(T)": 186.1, "ωB97M-V in C-PCM": 166.2}, {"member": "GeH(SiH₃)(OH)–H", "ωB97M-V": 148.7, "PBE0-D3(BJ)": 145.5, "LC-ωPBE-D3(BJ)": 158.9, "CCSD(T)": 165.1, "ωB97M-V in C-PCM": 143.2}, {"member": "Ge(SiH₃)(OH)₂–H", "ωB97M-V": 132.9, "PBE0-D3(BJ)": 125.1, "r²SCAN-D4": 112.5, "LC-ωPBE-D3(BJ)": 143.9, "CCSD(T)": 144.2, "ωB97M-V in C-PCM": 123.7}]}]}